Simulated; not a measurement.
{"material": "amorphous As₃₃Ge₅Se₅₁.₅S₁₀.₅", "family": "chalcogenide glasses", "design": {"Ge": 5, "As": 33, "Sb": 0, "Si": 0, "Ga": 0, "chalcogens": {"Se": 83, "S": 17}}, "nominal_atomic_percent": {"As": 33, "Ge": 5, "Se": 51.46, "S": 10.54}, "method": "One small cell of this glass, which a learned potential quenched from the melt. r²SCAN-D3 in the DFT code relaxed the atoms without spin, in a cell whose volume the potential had set, and HSE06 was run on the result. A gap lies between a cell's highest filled and lowest empty levels at Γ. The gap without tail states leaves about four orbitals per hundred atoms out of each band. The formation energy is from the elements' crystals, with no correction. The quench is many orders of magnitude faster than any real melt's, and the glass has no hydrogen or pores, so a deposited film may be denser or lighter. This composition may crystallise or unmix when it is really melted. In tests r²SCAN-D3 lowered the potential's resting cells by 20 to 75 meV/atom, so the potential's structures are approximate.", "check_against_measurements": "None of these values has been checked against measurements.", "atoms_in_the_cell": {"As": 26, "Ge": 4, "S": 8, "Se": 40}, "shows_crystalline_order": false, "formation_energy_ev_per_atom": -0.067, "r2scan_gap_ev": 0.64, "r2scan_gap_without_tail_states_ev": 1.757, "hse06_gap_ev": 1.123, "hse06_gap_without_tail_states_ev": 2.271, "relaxation": {"converged": true, "steps": 20, "energy_change_ev": -1.399, "largest_force_left_ev_per_angstrom": 0.059}, "structure_from_the_learned_potential": {"cubic_cell_side_angstrom": 13.288, "positions_angstrom": {"As": [[3.881, 13.159, 13.087], [0.672, 2.629, 8.158], [12.653, 11.565, 11.79], [8.856, 6.927, 7.938], [1.438, 8.69, 6.556], [3.372, 4.066, 4.17], [6.211, 5.177, 2.908], [5.421, 10.707, 11.148], [12.109, 5.904, 6.663], [12.361, 3.585, 2.442], [12.364, 7.046, 2.179], [3.015, 9.977, 0.705], [9.68, 2.73, 0.462], [8.561, 8.731, 3.963], [10.293, 4.368, 9.326], [9.256, 6.012, 1.408], [4.431, 5.937, 10.787], [3.025, 4.807, 6.611], [9.215, 11.721, 10.678], [1.36, 8.24, 11.275], [6.327, 6.603, 5.933], [10.277, 10.153, 0.985], [7.239, 3.13, 11.126], [3.369, 0.66, 3.274], [3.248, 2.608, 10.812], [0.406, 5.554, 8.587]], "Ge": [[11.9, 1.404, 5.474], [2.359, 11.092, 4.026], [9.412, 1.301, 8.367], [9.407, 13.246, 3.04]], "S": [[8.358, 5.586, 6.171], [8.248, 1.572, 12.433], [3.412, 9.475, 2.905], [2.829, 2.686, 7.409], [3.495, 2.088, 13.018], [0.449, 5.249, 1.84], [3.445, 8.841, 5.964], [1.685, 12.607, 2.504]], "Se": [[5.199, 5.143, 7.547], [5.882, 4.342, 0.617], [7.278, 2.237, 8.847], [8.919, 12.172, 0.941], [7.995, 12.366, 4.797], [8.911, 4.902, 11.22], [12.139, 5.537, 10.357], [5.834, 13.033, 11.652], [5.357, 9.715, 0.075], [1.515, 10.643, 11.053], [1.977, 7.83, 0.287], [9.813, 2.281, 6.199], [11.036, 10.094, 10.78], [11.016, 2.118, 9.887], [10.566, 5.957, 3.443], [4.022, 6.158, 3.215], [3.782, 12.551, 5.225], [0.385, 10.432, 5.162], [7.651, 9.888, 10.594], [0.106, 2.014, 0.895], [2.447, 4.811, 11.482], [11.083, 6.921, 0.118], [10.646, 9.78, 3.347], [7.777, 7.919, 1.824], [5.594, 3.168, 4.14], [9.392, 12.217, 8.294], [8.778, 2.241, 2.682], [11.65, 13.014, 3.792], [10.938, 7.963, 7.192], [7.05, 8.432, 7.344], [11.423, 1.068, 0.073], [0.518, 6.808, 5.195], [0.102, 3.073, 4.593], [5.168, 13.184, 1.856], [13.208, 0.463, 7.206], [1.082, 1.643, 10.344], [6.985, 10.562, 3.706], [12.592, 10.866, 0.833], [5.613, 6.441, 12.902], [3.497, 8.087, 10.144]]}}, "structure_relaxed_by_dft": {"cubic_cell_side_angstrom": 13.288, "positions_angstrom": {"As": [[3.833, 13.276, 13.193], [0.784, 2.816, 7.953], [12.772, 11.413, 11.69], [9.133, 6.804, 8.09], [1.384, 8.549, 6.565], [3.592, 4.574, 4.174], [6.651, 4.794, 2.949], [5.401, 10.741, 11.259], [11.873, 5.883, 6.352], [12.255, 3.556, 2.092], [12.487, 7.002, 2.105], [2.676, 10.03, 0.735], [9.692, 2.494, 0.328], [8.701, 8.717, 3.953], [10.056, 4.17, 9.384], [9.292, 6.06, 1.292], [4.811, 5.846, 10.921], [3.049, 5.272, 6.57], [9.321, 11.852, 10.778], [1.678, 8.033, 11.102], [6.301, 7.061, 6.488], [10.293, 10.066, 0.911], [7.099, 3.037, 11.177], [3.491, 0.739, 3.452], [3.312, 2.59, 10.586], [0.119, 5.382, 8.314]], "Ge": [[11.752, 1.492, 5.3], [2.391, 11.103, 4.022], [9.261, 1.159, 8.363], [9.36, 13.17, 3.109]], "S": [[8.213, 5.813, 6.267], [8.074, 1.426, 12.46], [3.004, 9.276, 2.855], [2.815, 2.965, 7.078], [3.218, 2.163, 12.777], [0.488, 5.139, 1.676], [3.419, 8.345, 5.939], [1.789, 12.73, 2.595]], "Se": [[5.215, 5.196, 7.554], [5.74, 4.187, 0.733], [7.206, 2.286, 8.844], [8.831, 12.045, 1.089], [8.026, 12.289, 4.914], [8.678, 4.883, 11.231], [12.078, 5.222, 10.228], [5.392, 13.181, 11.383], [5.098, 10.109, 0.288], [1.536, 10.452, 10.802], [1.965, 7.782, 0.166], [9.589, 2.134, 6.162], [10.993, 10.078, 10.75], [10.839, 1.928, 9.948], [10.628, 5.952, 3.307], [5.013, 6.448, 3.609], [4.131, 12.322, 5.056], [0.6, 10.598, 5.481], [7.784, 10.108, 11.439], [13.249, 2.055, 0.467], [2.606, 4.852, 11.004], [11.105, 7.023, 0.045], [10.778, 9.727, 3.238], [7.815, 7.95, 1.849], [5.546, 3.171, 4.38], [9.034, 12.091, 8.355], [8.886, 2.197, 2.649], [11.632, 12.948, 3.843], [11.049, 8.011, 7.149], [7.357, 8.351, 8.363], [11.306, 0.698, 0.349], [0.37, 6.762, 5.049], [13.126, 3.179, 4.374], [5.25, 0.59, 1.747], [13.194, 0.747, 7.043], [1.043, 1.87, 10.128], [6.985, 10.476, 3.892], [12.651, 10.754, 0.733], [5.379, 6.427, 13.229], [3.993, 8.003, 10.257]]}}, "run_times": ["a learned potential's quench at 0.5 K/ps in LAMMPS, 4 melts to a run, 4 runs (399 to 400 atoms): 4,330 to 5,858 s each on 4 vCPUs (AMD EPYC, Intel Xeon).", "a learned potential's quench of 6 small cells in LAMMPS (79 atoms): 311 s on 4 vCPUs (AMD EPYC).", "r²SCAN-D3 relaxation, 6 runs (78 to 80 atoms): 118 to 769 s each on 16 vCPUs (AMD EPYC, Intel Xeon).", "r²SCAN-D3 single point, 6 runs (78 to 80 atoms): 12 to 29 s each on 16 vCPUs (AMD EPYC, Intel Xeon).", "HSE06 single point, 6 runs (78 to 80 atoms): 31 to 52 s each on 16 vCPUs (AMD EPYC, Intel Xeon)."]}